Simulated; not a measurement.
{"formula": "Zr10Bi7", "space_group": "P-31m", "property": "plasma frequency and Fermi velocity", "method": {"name": "r²SCAN", "program": "The DFT code and BoltzTraP2 26.3.1", "known_error": "In our tests on 28 metals, its plasma frequencies missed the measured ones by 13% in the median and were mostly too high, most of all in the magnets Fe and FeSn, at 1.7 and 2.6 times the measured."}, "notes": ["BoltzTraP2 interpolated the bands from 1166 irreducible k-points. The sums over the Fermi surface are at 300 K, without spin–orbit coupling. The plasma frequency is Drude's, unscreened. All electrons are taken to have one mean free path λ, which isn't calculated. Correlations that make electrons heavier are left out."], "structure": {"cell": {"a": 8.816, "c": 6.011}, "sites": [["Zr", "2c", "1/3", "2/3", 0], ["Zr", "2d", "1/3", "2/3", 0.5], ["Zr", "6k", 0.2665, 0, 0.2836], ["Bi", "1a", 0, 0, 0], ["Bi", "6k", 0.3869, 0, 0.7585]], "relaxed_in": "r²SCAN", "starting_structure": "a guess, made by putting other elements into another crystal's structure, and relaxing or resizing it with learned potentials"}, "values": {"plasma_frequency_eV": 2.02, "rms_fermi_velocity_1e5_m_per_s": 2.4, "resistivity_times_mean_free_path_1e-16_ohm_m2": 32.7, "lowest_plasma_frequency_eV": 1.89, "highest_plasma_frequency_eV": 2.24, "resistivity_times_mean_free_path_along_best_axis_1e-16_ohm_m2": 28.8, "resistivity_times_mean_free_path_along_worst_axis_1e-16_ohm_m2": 35.1}, "ground_state": {"method": "r²SCAN", "program": "dft", "energy_above_hull_meV_per_atom": 0, "magnetic_order": "none"}, "notes_on_the_results": {"notes": ["The plasma frequency is 1.89 eV in the ab plane and 2.24 along c, with a root mean square of 2.02. On their own k-mesh, these sums have 0.64 states per eV and atom at the Fermi level.", "The resistivity times λ is 35.1 × 10⁻¹⁶ Ω m² in the ab plane and 28.8 along c, with a harmonic mean of 32.7."]}, "run_times": {"this_property": ["r²SCAN single point with band energies, 9 runs (17 atoms, 175 k-points): from 16 s (bands at 42 k-points) to 1.9 min (bands at 1,166 k-points) on 16 vCPUs (AMD EPYC), summing to 7.0 min.", "BoltzTraP2, band interpolation and Boltzmann transport, 5 runs (17 atoms): from 3 s (8 bands, 168 irreducible k-points) to 16 s (8 bands, 1,166 irreducible k-points) on 4 vCPUs (AMD EPYC), summing to 32 s.", "Together these used 1.9 vCPU-hours."]}}